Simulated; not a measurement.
{"material": "amorphous Si₆₄Sc₂₇Y₉ oxide", "family": "silicate, aluminate and oxynitride glasses", "design": {"Al": 0, "Mg": 0, "Sr": 0, "La": 0, "Y": 9, "Sc": 27, "Ta": 0, "Ti": 0, "nitrogen": 0}, "nominal_atomic_percent": {"Si": 22.7, "Sc": 9.57, "Y": 3.19, "O": 64.54}, "method": "One small cell of this glass, which a learned potential quenched from the melt. r²SCAN in the DFT code relaxed the atoms without spin, in a cell whose volume the potential had set, and HSE06 was run on the result. A gap lies between a cell's highest filled and lowest empty levels at Γ, so tail and defect states count. The formation energy is from the elements' crystals and O₂ and N₂ molecules, with no correction. The quench is many orders of magnitude faster than any real melt's, and the glass has no hydrogen or pores, so a deposited film may be denser or lighter. This composition may crystallise or unmix when it is really melted.", "check_against_measurements": "None of these values has been checked against measurements.", "atoms_in_the_cell": {"O": 51, "Sc": 7, "Si": 18, "Y": 3}, "shows_crystalline_order": false, "formation_energy_ev_per_atom": -3.208, "r2scan_gap_ev": 4.948, "hse06_gap_ev": 6.268, "relaxation": {"converged": true, "steps": 9, "energy_change_ev": -0.127, "largest_force_left_ev_per_angstrom": 0.017}, "structure_from_the_learned_potential": {"cubic_cell_side_angstrom": 10.355, "positions_angstrom": {"O": [[2.534, 0.738, 8.067], [1.767, 3.452, 7.599], [7.276, 6.272, 7.334], [6.73, 0.892, 1.3], [7.988, 0.544, 5.733], [0.294, 8.156, 2.124], [5.188, 0.259, 6.143], [4.048, 4.333, 6.526], [5.97, 6.241, 2.474], [3.46, 8.691, 6.004], [4.104, 2.77, 8.696], [3.791, 5.397, 1.131], [0.192, 7.2, 4.624], [0.129, 9.934, 6.499], [9.438, 9.47, 4.13], [6.869, 9.087, 0.047], [5.85, 8.308, 7.528], [1.292, 0.004, 1.15], [8.034, 3.61, 9.048], [2.315, 8.404, 8.194], [8.433, 6.007, 9.78], [10.317, 4.39, 2.94], [8.498, 2.44, 3.234], [4.258, 5.868, 4.326], [0.148, 8.636, 9.839], [0.445, 2.383, 4.983], [3.53, 5.309, 8.832], [4.318, 0.226, 9.741], [9.422, 2.236, 7.375], [4.452, 7.515, 10.128], [2.673, 1.332, 5.288], [0.347, 6.909, 7.829], [4.784, 0.634, 3.056], [2.092, 6.001, 5.794], [9.24, 4.595, 5.688], [8.314, 4.016, 1.281], [6.552, 2.385, 5.025], [6.195, 5.056, 0.156], [2.46, 3.937, 4.403], [8.306, 0.922, 9.472], [1.757, 9.165, 4.174], [8.259, 8.419, 6.331], [6.785, 1.863, 7.588], [2.025, 1.946, 2.768], [6.315, 7.322, 4.959], [1.844, 6.716, 10.181], [10.344, 2.369, 1.208], [5.435, 3.595, 2.259], [9.053, 9.967, 1.205], [4.601, 8.355, 3.182], [2.433, 2.039, 0.156]], "Sc": [[1.108, 1.542, 6.888], [8.766, 2.693, 5.238], [3.707, 9.986, 4.503], [6.266, 2.008, 2.968], [4.082, 9.449, 7.701], [1.607, 8.027, 6.189], [0.456, 5.209, 4.624]], "Si": [[3.344, 1.457, 9.289], [8.165, 2.091, 8.394], [3.299, 5.054, 5.304], [3.274, 3.961, 7.939], [1.158, 7.654, 9.028], [5.306, 5.02, 1.593], [3.402, 6.258, 10.15], [9.085, 9.662, 5.715], [0.366, 8.529, 3.697], [1.413, 1.612, 1.317], [7.758, 0.066, 0.39], [6.469, 1.203, 6.13], [7.778, 4.647, 10.303], [0.108, 9.262, 0.961], [5.263, 7.001, 3.754], [9.425, 3.294, 2.203], [1.944, 2.365, 4.308], [6.863, 7.583, 6.455]], "Y": [[4.996, 9.669, 1.304], [9.223, 5.346, 7.703], [6.513, 7.212, 9.372]]}}, "structure_relaxed_by_dft": {"cubic_cell_side_angstrom": 10.355, "positions_angstrom": {"O": [[2.563, 0.725, 8.054], [1.773, 3.411, 7.617], [7.363, 6.302, 7.322], [6.738, 0.876, 1.311], [8.02, 0.607, 5.734], [0.29, 8.173, 2.156], [5.217, 0.236, 6.085], [4.026, 4.309, 6.512], [5.925, 6.277, 2.478], [3.477, 8.685, 6.022], [4.117, 2.758, 8.697], [3.784, 5.378, 1.114], [0.141, 7.246, 4.655], [0.118, 9.963, 6.522], [9.455, 9.538, 4.129], [6.911, 9.084, 0.039], [5.863, 8.28, 7.526], [1.316, 10.348, 1.173], [7.961, 3.598, 9.041], [2.306, 8.375, 8.196], [8.457, 5.955, 9.776], [10.31, 4.365, 2.898], [8.498, 2.409, 3.217], [4.222, 5.87, 4.331], [0.155, 8.632, 9.861], [0.424, 2.333, 4.981], [3.475, 5.293, 8.816], [4.326, 0.226, 9.761], [9.384, 2.326, 7.373], [4.489, 7.475, 10.072], [2.681, 1.372, 5.297], [0.336, 6.86, 7.891], [4.78, 0.656, 3.048], [2.055, 6.001, 5.785], [9.298, 4.606, 5.649], [8.288, 3.945, 1.261], [6.557, 2.404, 5.012], [6.198, 5.082, 0.182], [2.392, 3.957, 4.403], [8.309, 0.935, 9.464], [1.767, 9.152, 4.213], [8.24, 8.477, 6.295], [6.745, 1.824, 7.586], [2.025, 1.938, 2.771], [6.302, 7.305, 4.97], [1.873, 6.746, 10.218], [10.342, 2.333, 1.189], [5.431, 3.631, 2.303], [9.078, 10.008, 1.208], [4.588, 8.386, 3.236], [2.43, 2.035, 0.135]], "Sc": [[1.113, 1.543, 6.904], [8.784, 2.716, 5.195], [3.724, 10.014, 4.52], [6.262, 2.022, 2.969], [4.079, 9.391, 7.725], [1.627, 8.01, 6.195], [0.437, 5.273, 4.545]], "Si": [[3.36, 1.44, 9.284], [8.128, 2.096, 8.372], [3.262, 5.046, 5.306], [3.276, 3.933, 7.933], [1.155, 7.637, 9.054], [5.292, 5.036, 1.607], [3.415, 6.242, 10.135], [9.092, 9.716, 5.712], [0.352, 8.562, 3.726], [1.426, 1.606, 1.314], [7.774, 0.073, 0.38], [6.472, 1.21, 6.103], [7.756, 4.619, 10.306], [0.122, 9.265, 0.982], [5.232, 7.011, 3.778], [9.423, 3.255, 2.182], [1.912, 2.377, 4.31], [6.892, 7.59, 6.443]], "Y": [[5.025, 9.673, 1.319], [9.263, 5.266, 7.715], [6.569, 7.212, 9.352]]}}, "run_times": ["a learned potential's quench at 7 K/ps in LAMMPS, 4 melts to a run, 4 runs (398 to 403 atoms): 3,830 to 3,893 s each on 4 vCPUs (AMD EPYC).", "a learned potential's quench of 6 small cells in LAMMPS (79 atoms): 213 s on 4 vCPUs (AMD EPYC).", "r²SCAN relaxation, 6 runs (79 atoms): 26 to 75 s each on 16 vCPUs (Intel Xeon).", "r²SCAN single point, 6 runs (79 atoms): 6 to 10 s each on 16 vCPUs (Intel Xeon).", "HSE06 single point, 6 runs (79 atoms): 14 to 31 s each on 16 vCPUs (Intel Xeon)."]}